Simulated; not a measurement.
{"formula": "Y2Al2Ge", "space_group": "Cmcm", "property": "plasma frequency and Fermi velocity", "method": {"name": "r²SCAN", "program": "The DFT code and BoltzTraP2 26.3.1", "known_error": "In our tests on 28 metals, its plasma frequencies missed the measured ones by 13% in the median and were mostly too high, most of all in the magnets Fe and FeSn, at 1.7 and 2.6 times the measured."}, "notes": ["BoltzTraP2 interpolated the bands from 468 irreducible k-points. The sums over the Fermi surface are at 300 K, without spin–orbit coupling. The plasma frequency is Drude's, unscreened. All electrons are taken to have one mean free path λ, which isn't calculated. Correlations that make electrons heavier are left out."], "structure": {"cell": {"a": 3.94, "b": 26.037, "c": 4.371}, "sites": [["Y", "4c", 0, 0.0761, 0.25], ["Y", "4c", 0, 0.7044, 0.25], ["Al", "4c", 0, 0.379, 0.25], ["Al", "4c", 0, 0.4756, 0.25], ["Ge", "4c", 0, 0.8191, 0.25]], "relaxed_in": "r²SCAN", "starting_structure": "a guess, made by putting other elements into another crystal's structure, and relaxing or resizing it with learned potentials"}, "values": {"plasma_frequency_eV": 3.2, "rms_fermi_velocity_1e5_m_per_s": 4.14, "resistivity_times_mean_free_path_1e-16_ohm_m2": 21.4, "lowest_plasma_frequency_eV": 2.03, "highest_plasma_frequency_eV": 4.45, "resistivity_times_mean_free_path_along_best_axis_1e-16_ohm_m2": 11.6, "resistivity_times_mean_free_path_along_worst_axis_1e-16_ohm_m2": 45.1}, "ground_state": {"method": "r²SCAN", "program": "dft", "energy_above_hull_meV_per_atom": 24, "magnetic_order": "none"}, "notes_on_the_results": {"notes": ["The plasma frequency is 4.45 eV along a, 2.61 along c and 2.03 along b, with a root mean square of 3.20. On their own k-mesh, these sums have 0.51 states per eV and atom at the Fermi level.", "The resistivity times λ is 11.6 × 10⁻¹⁶ Ω m² along a, 31.2 along c and 45.1 along b, with a harmonic mean of 21.4."]}, "run_times": {"this_property": ["r²SCAN single point with band energies, 5 runs (10 atoms, 200 k-points): from 8 s (bands at 85 k-points) to 16 s (bands at 320 k-points) on 16 vCPUs (AMD EPYC), summing to 57 s.", "BoltzTraP2, band interpolation and Boltzmann transport, 3 runs (10 atoms, 5 bands): from 3 s (85 irreducible k-points) to 5 s (468 irreducible k-points) on 4 vCPUs (AMD EPYC), summing to 12 s.", "Together these used 16 vCPU-minutes."]}}